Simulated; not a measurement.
{"formula": "Tl4Ru2OCl10", "space_group": "I4/mmm", "property": "orbital make-up of the electronic states", "method": {"name": "r²SCAN+rVV10, with Löwdin's projections of the states", "program": "our DFT code", "known_error": "In our tests on 61 crystals, our DFT code and VASP agreed within 0.05 eV on a centre and 1 point on a share nine times in ten, but another choice of orbitals often changes a share by 10 to 60% of itself, and typically moves a centre by 0.1 eV, or by 0.3 for an early metal's d and 0.7 for a metal's p."}, "notes": ["Our DFT code projects the states on free atoms' orbitals, made orthogonal by Löwdin's method, and our own script averages over energy, so counts and shares are approximate.", "A shell's centre is the mean energy of the middle 80% of its filled states, over all its element's atoms, and its marks are the means around their 10% and 90% points. Its count includes its share of the bonds, so a formally empty shell has one too.", "What a shell has below the lowest energy that is counted, as in the 2s bands of N, O and F, is left out, so its count can be short.", "Energies are from the valence-band top, and states are counted down to −12 eV, or −17 for Tl 6s. A shell may have gaps between its marks, so its centre is a mean and needn't be a level. Weight in a distant band can pull a mark far out, and the centre too.", "The shares of the highest filled and the lowest empty state are means over any states that are degenerate with them. Those within 0.3 eV can differ, since a flatter band nearby can outweigh that state.", "The rest of the states lies in shells that aren't named, such as most elements' outer s, or in no orbital, as between the atoms. Most metals' empty p shells aren't projected on, so their neighbours' counts and shares take in part of that weight.", "These states are calculated without spin–orbit coupling, which would split Tl 6p.", "The remaining notes are on the crystal's structure and ground state.", "Without a U, the gap in r²SCAN+rVV10 of a compound with moments on an open d shell can be several times too narrow.", "The magnetic orders were compared without spin–orbit coupling, which is strong on Ru, and can change which is lowest.", "r²SCAN+rVV10 can choose the wrong magnetic order, or give one to a crystal that really has none."], "caution": "The crystal's structure or ground state is in some doubt; see the notes after the results.", "structure": {"cell": {"a": 7.131, "c": 16.919}, "sites": [["Tl", "4c", 0, 0.5, 0], ["Tl", "4d", 0, 0.5, 0.25], ["Ru", "4e", 0, 0, 0.1081], ["O", "2a", 0, 0, 0], ["Cl", "4e", 0, 0, 0.2451], ["Cl", "16m", 0.2351, 0.2351, 0.1156]], "relaxed_in": "r²SCAN+rVV10", "starting_structure": "a guess, made by putting other elements into another crystal's structure, and relaxing or resizing it with learned potentials"}, "values": {"filled_shells": {"Tl 6s": {"electrons_per_atom": 2.0, "centre_eV": -3.7, "lower_mark_eV": -5.7, "upper_mark_eV": -1.1}, "Tl 6p": {"electrons_per_atom": 0.5, "centre_eV": -3.29, "lower_mark_eV": -5.2, "upper_mark_eV": -1.4}, "Ru 4d": {"electrons_per_atom": 6.2, "centre_eV": -3.55, "lower_mark_eV": -6.6, "upper_mark_eV": -0.8}, "O 2p": {"electrons_per_atom": 4.6, "centre_eV": -5.71, "lower_mark_eV": -8.0, "upper_mark_eV": -2.3}, "Cl 3p": {"electrons_per_atom": 5.3, "centre_eV": -3.09, "lower_mark_eV": -5.1, "upper_mark_eV": -1.5}}, "shares_within_0.3_eV_of_the_valence_band_top_percent": {"Cl 3p": 44, "Ru 4d": 37, "Tl 6s": 17, "Tl 6p": 2, "the rest": 1}, "shares_within_0.3_eV_of_the_conduction_band_bottom_percent": {"Ru 4d": 64, "O 2p": 20, "Cl 3p": 13, "Tl 6p": 2, "Tl 6s": 1, "the rest": 1}, "shares_of_the_highest_filled_state_percent": {"Cl 3p": 47, "Ru 4d": 31, "Tl 6s": 21, "the rest": 1}, "shares_of_the_lowest_empty_state_percent": {"Ru 4d": 64, "O 2p": 21, "Cl 3p": 10, "Tl 6p": 3, "the rest": 1}}, "ground_state": {"method": "r²SCAN+rVV10", "program": "our DFT code", "energy_above_hull_meV_per_atom": 0, "magnetic_order": "antiferromagnetic"}, "notes_on_the_results": {"notes": ["The remaining notes are on the crystal's structure and ground state.", "The ground state's band edges weren't searched for again with spin–orbit coupling, so its gap with that may be too wide."]}, "run_times": {"this_property": ["Our DFT code, r²SCAN+rVV10 single point with density of states (34 atoms, 48 k-points, 294-point k-mesh for the density of states, spin-polarised): 8.2 min on 16 vCPUs (Intel Xeon)."]}}